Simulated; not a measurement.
{"formula": "Y5TiP6", "space_group": "C2/m", "property": "Bader charges", "method": {"name": "r²SCAN, with Bader's analysis of the density", "program": "our DFT code", "known_error": "In our tests on over 100 crystals, our DFT code's and VASP's mean charges of an element differed by 0.01 e in the median, and by about 0.3 e at most, in perchlorates, where our DFT code's match a calculation with all the electrons."}, "notes": ["A Bader charge is not an oxidation state: in a salt it's usually smaller, and in an alloy it also counts how the atoms share the space.", "Our own script averages the atoms' charges, and gives any maximum of the density on a bond between two like atoms of a non-metal or metalloid to those atoms.", "Electrons between the atoms, as in an electride, count as an atom's unless the density has a maximum there."], "structure": {"cell": {"a": 6.814, "b": 11.795, "c": 6.812, "beta": 109.55}, "sites": [["Y", "2a", 0, 0, 0], ["Y", "4g", 0, 0.3301, 0], ["Y", "4h", 0, 0.1657, 0.5], ["Ti", "2d", 0, 0.5, 0.5], ["P", "4i", 0.2645, 0, 0.7408], ["P", "8j", 0.2376, 0.3416, 0.7385]], "relaxed_in": "r²SCAN", "starting_structure": "a guess, made by putting other elements into a known structure and scaling its cell"}, "values": {"mean_charges_e": {"Y": 1.82, "Ti": 1.66, "P": -1.79}, "mean_basin_volumes_Å3": {"Y": 14.8, "Ti": 10.8, "P": 28.9}}, "ground_state": {"method": "r²SCAN", "program": "our DFT code", "energy_above_hull_meV_per_atom": 73, "magnetic_order": "none"}, "run_times": {"this_property": ["Our DFT code, r²SCAN single point with Bader charges (12 atoms, 360 k-points): 14 s on 16 vCPUs (AMD EPYC)."]}}